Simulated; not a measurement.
{"formula": "In2GeF6", "space_group": "P-3m1", "property": "Bader charges", "method": {"name": "r²SCAN, with Bader's analysis of the density", "program": "our DFT code", "known_error": "In our tests on over 100 crystals, our DFT code's and VASP's mean charges of an element differed by 0.01 e in the median, and by about 0.3 e at most, in perchlorates, where our DFT code's match a calculation with all the electrons."}, "notes": ["A Bader charge is not an oxidation state: in a salt it's usually smaller, and in an alloy it also counts how the atoms share the space.", "Our own script averages the atoms' charges, and gives any maximum of the density on a bond between two like atoms of a non-metal or metalloid to those atoms.", "The remaining notes are on the crystal's structure and ground state.", "The gap of a halide in r²SCAN is typically 25 to 35% too narrow, by our tests."], "structure": {"cell": {"a": 5.814, "c": 4.88}, "sites": [["In", "2d", "1/3", "2/3", 0.3021], ["Ge", "1a", 0, 0, 0], ["F", "6i", 0.1482, 0.8518, 0.7907]], "relaxed_in": "r²SCAN", "starting_structure": "a guess, made by putting other elements into another crystal's structure, and relaxing or resizing it with learned potentials"}, "values": {"mean_charges_e": {"In": 0.97, "Ge": 2.78, "F": -0.79}, "mean_basin_volumes_Å3": {"In": 26.1, "Ge": 5.5, "F": 14.2}}, "ground_state": {"method": "r²SCAN", "program": "our DFT code", "energy_above_hull_meV_per_atom": 163, "magnetic_order": "none"}, "run_times": {"this_property": ["Our DFT code, r²SCAN single point with Bader charges (9 atoms, 384 k-points): 6 s on 4 vCPUs (AMD EPYC)."]}}